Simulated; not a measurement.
{"series": "Ordered monolayers: R = phenyl; bare Cu(111); 5.21 molecules per nm²", "what_changes": "the head", "about": "These values are gathered from the members' own records, and the series may have further members that aren't given here. A pair of members is compared in the methods that have both. The methods disagree on it if two put it in opposite orders, each by more than any stated margin, and it's otherwise too close to tell if one is within that margin. Signs are counted likewise. A percentage is null where the mean size is within the margin. Agreement between methods doesn't show that they're right.", "quantities": [{"quantity": "the energy of the equation, per molecule, in eV", "methods_and_checks": ["Plane-wave PAW DFT in VASP 6.6.1, at 0 K with no vibrations. rev-vdW-DF2 relaxed the structures, and r²SCAN+rVV10, optB88-vdW and BEEF-vdW are single points on those. These calculations missed our marks against measured monolayers, as their changes of work function are off by 69 to 87%, mostly too negative, and their energies are unchecked. A second, harder search of 55 random layers found a packing over 0.1 eV lower for 3 of them, by up to 0.3 eV (16%). It moved their changes of work function, which depend strongly on the packing, by about 0.14 eV (12%) on average, and by up to 1.6 eV."], "members": [{"member": "R–COOH → RCOO* + ½ H₂", "note": "This layer is overcrowded: in rev-vdW-DF2 that of 4.55 per nm², at -1.00 eV a molecule, is lower even per area.", "rev-vdW-DF2": -0.85, "r²SCAN+rVV10": -1.13, "optB88-vdW": -1.09, "BEEF-vdW": -0.39}, {"member": "R–C≡CH → RCC* + ½ H₂", "rev-vdW-DF2": -0.96, "r²SCAN+rVV10": -1.25, "optB88-vdW": -1.06, "BEEF-vdW": -0.39}, {"member": "R–NH₂ → RNH₂*", "note": "This layer is overcrowded: in rev-vdW-DF2 that of 4.55 per nm², at -0.84 eV a molecule, is lower even per area. Not every molecule has a bond to the face, going by distances.", "rev-vdW-DF2": -0.67, "r²SCAN+rVV10": -0.78, "optB88-vdW": -0.82, "BEEF-vdW": -0.41}, {"member": "R–OH → RO* + ½ H₂", "note": "This layer is overcrowded: in rev-vdW-DF2 that of 4.55 per nm², at -0.55 eV a molecule, is lower even per area.", "rev-vdW-DF2": -0.38, "r²SCAN+rVV10": -0.6, "optB88-vdW": -0.57, "BEEF-vdW": 0.07}, {"member": "R–PO(OH)₂ → RPO₃* + H₂", "note": "This layer is overcrowded: in rev-vdW-DF2 that of 4.55 per nm², at -1.06 eV a molecule, is lower even per area. The molecules have pulled 1 Cu a cell out of the face, so they may go on to etch it. A run with spin in rev-vdW-DF2, on the relaxations' k-points, kept 0.4 μB a cell, which the values leave out.", "rev-vdW-DF2": -0.17, "r²SCAN+rVV10": -0.51, "optB88-vdW": -0.53, "BEEF-vdW": 0.55}, {"member": "R–PO(OH)₂ → RPO₃H* + ½ H₂", "note": "This layer is overcrowded: in rev-vdW-DF2 that of 4.55 per nm², at -1.65 eV a molecule, is lower even per area.", "rev-vdW-DF2": -1.19, "r²SCAN+rVV10": -1.56, "optB88-vdW": -1.46, "BEEF-vdW": -0.39}, {"member": "R–SH → RS* + ½ H₂", "note": "This layer is overcrowded: in rev-vdW-DF2 that of 4.55 per nm², at -1.34 eV a molecule, is lower even per area.", "rev-vdW-DF2": -1.12, "r²SCAN+rVV10": -1.39, "optB88-vdW": -1.2, "BEEF-vdW": -0.52}, {"member": "R–SO₃H → RSO₃* + ½ H₂", "note": "This layer is overcrowded: in rev-vdW-DF2 that of 4.55 per nm², at -1.25 eV a molecule, is lower even per area.", "rev-vdW-DF2": -0.73, "r²SCAN+rVV10": -1.14, "optB88-vdW": -0.99, "BEEF-vdW": -0.03}], "agreement": {"margin": 0.1, "all methods": {"on_each_member's_sign": {"agree": 5, "disagree": 1, "too_close_to_tell": 2}, "on_each_pair's_order": {"agree": 16, "disagree": 2, "too_close_to_tell": 10}}, "r²SCAN+rVV10 against rev-vdW-DF2": {"on_each_member's_sign": {"agree": 8, "disagree": 0}, "on_each_pair's_order": {"agree": 24, "disagree": 0, "too_close_to_tell": 4}, "mean_difference": -0.286, "mean_absolute_difference_as_percent_of_the_mean_size": 37.7, "mean_absolute_difference_in_changes_between_members_as_percent_of_their_mean_size": 26.0}, "optB88-vdW against rev-vdW-DF2": {"on_each_member's_sign": {"agree": 8, "disagree": 0}, "on_each_pair's_order": {"agree": 22, "disagree": 0, "too_close_to_tell": 6}, "mean_difference": -0.206, "mean_absolute_difference_as_percent_of_the_mean_size": 27.2, "mean_absolute_difference_in_changes_between_members_as_percent_of_their_mean_size": 27.0}, "BEEF-vdW against rev-vdW-DF2": {"on_each_member's_sign": {"agree": 5, "disagree": 1, "too_close_to_tell": 2}, "on_each_pair's_order": {"agree": 19, "disagree": 0, "too_close_to_tell": 9}, "mean_difference": 0.57, "mean_absolute_difference_as_percent_of_the_mean_size": 75.1, "mean_absolute_difference_in_changes_between_members_as_percent_of_their_mean_size": 49.7}}}, {"quantity": "the change of work function, in eV", "methods_and_checks": ["Plane-wave PAW DFT in VASP 6.6.1, at 0 K with no vibrations. rev-vdW-DF2 relaxed the structures, and r²SCAN+rVV10, optB88-vdW and BEEF-vdW are single points on those. These calculations missed our marks against measured monolayers, as their changes of work function are off by 69 to 87%, mostly too negative, and their energies are unchecked. A second, harder search of 55 random layers found a packing over 0.1 eV lower for 3 of them, by up to 0.3 eV (16%). It moved their changes of work function, which depend strongly on the packing, by about 0.14 eV (12%) on average, and by up to 1.6 eV."], "members": [{"member": "R–COOH → RCOO* + ½ H₂", "note": "This layer is overcrowded: in rev-vdW-DF2 that of 4.55 per nm², at -1.00 eV a molecule, is lower even per area.", "rev-vdW-DF2": -1.67, "r²SCAN+rVV10": -1.76, "optB88-vdW": -1.57, "BEEF-vdW": -1.52}, {"member": "R–C≡CH → RCC* + ½ H₂", "rev-vdW-DF2": -1.84, "r²SCAN+rVV10": -1.92, "optB88-vdW": -1.76, "BEEF-vdW": -1.69}, {"member": "R–NH₂ → RNH₂*", "note": "This layer is overcrowded: in rev-vdW-DF2 that of 4.55 per nm², at -0.84 eV a molecule, is lower even per area. Not every molecule has a bond to the face, going by distances.", "rev-vdW-DF2": -1.07, "r²SCAN+rVV10": -1.11, "optB88-vdW": -1.08, "BEEF-vdW": -0.99}, {"member": "R–OH → RO* + ½ H₂", "note": "This layer is overcrowded: in rev-vdW-DF2 that of 4.55 per nm², at -0.55 eV a molecule, is lower even per area.", "rev-vdW-DF2": -1.02, "r²SCAN+rVV10": -0.97, "optB88-vdW": -0.9, "BEEF-vdW": -0.82}, {"member": "R–PO(OH)₂ → RPO₃* + H₂", "note": "This layer is overcrowded: in rev-vdW-DF2 that of 4.55 per nm², at -1.06 eV a molecule, is lower even per area. The molecules have pulled 1 Cu a cell out of the face, so they may go on to etch it. A run with spin in rev-vdW-DF2, on the relaxations' k-points, kept 0.4 μB a cell, which the values leave out.", "rev-vdW-DF2": -0.9, "r²SCAN+rVV10": -0.9, "optB88-vdW": -0.85, "BEEF-vdW": -0.68}, {"member": "R–PO(OH)₂ → RPO₃H* + ½ H₂", "note": "This layer is overcrowded: in rev-vdW-DF2 that of 4.55 per nm², at -1.65 eV a molecule, is lower even per area.", "rev-vdW-DF2": -1.38, "r²SCAN+rVV10": -1.43, "optB88-vdW": -1.26, "BEEF-vdW": -1.21}, {"member": "R–SH → RS* + ½ H₂", "note": "This layer is overcrowded: in rev-vdW-DF2 that of 4.55 per nm², at -1.34 eV a molecule, is lower even per area.", "rev-vdW-DF2": -1.58, "r²SCAN+rVV10": -1.65, "optB88-vdW": -1.51, "BEEF-vdW": -1.41}, {"member": "R–SO₃H → RSO₃* + ½ H₂", "note": "This layer is overcrowded: in rev-vdW-DF2 that of 4.55 per nm², at -1.25 eV a molecule, is lower even per area.", "rev-vdW-DF2": -1.89, "r²SCAN+rVV10": -1.96, "optB88-vdW": -1.85, "BEEF-vdW": -1.71}], "agreement": {"margin": 0.3, "all methods": {"on_each_member's_sign": {"agree": 8, "disagree": 0}, "on_each_pair's_order": {"agree": 16, "disagree": 0, "too_close_to_tell": 12}}, "r²SCAN+rVV10 against rev-vdW-DF2": {"on_each_member's_sign": {"agree": 8, "disagree": 0}, "on_each_pair's_order": {"agree": 18, "disagree": 0, "too_close_to_tell": 10}, "mean_difference": -0.0437, "mean_absolute_difference_as_percent_of_the_mean_size": 4.0, "mean_absolute_difference_in_changes_between_members_as_percent_of_their_mean_size": 11.4}, "optB88-vdW against rev-vdW-DF2": {"on_each_member's_sign": {"agree": 8, "disagree": 0}, "on_each_pair's_order": {"agree": 17, "disagree": 0, "too_close_to_tell": 11}, "mean_difference": 0.0712, "mean_absolute_difference_as_percent_of_the_mean_size": 5.2, "mean_absolute_difference_in_changes_between_members_as_percent_of_their_mean_size": 11.3}, "BEEF-vdW against rev-vdW-DF2": {"on_each_member's_sign": {"agree": 8, "disagree": 0}, "on_each_pair's_order": {"agree": 16, "disagree": 0, "too_close_to_tell": 12}, "mean_difference": 0.165, "mean_absolute_difference_as_percent_of_the_mean_size": 11.6, "mean_absolute_difference_in_changes_between_members_as_percent_of_their_mean_size": 10.1}}}]}